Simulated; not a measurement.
{"reaction": "Ru(PhEt) + HF → RuH(PhEt)F", "what": "Oxidative addition in the gas: the metal inserts into the F–H bond of HF.", "abbreviations": {"PhEt": "ethylbenzene, C8H10"}, "about": "One reaction of two uncharged molecules in the gas. The first is a precursor for atomic layer or chemical vapour deposition, a fragment of one or the product of its earlier exchanges, and the other a co-reactant, etchant, by-product or radical that it may meet. Such reactions run where doses overlap, and are only analogues of those on a surface. The reaction was listed by rule, so the same pair may react faster in another way, and its molecules may never have been made. Each is taken as a monomer, though some, such as BH3 and many of Al's, dimerise. Formulas show which atoms are joined, and no multiple bonds.", "method": {"program": "PySCF 2.15.1, in Gaussian basis sets with density fitting. Elements beyond Kr have scalar-relativistic core potentials, and lighter ones no relativity.", "search": "The learned potential OrbMol-v2 searched each molecule's shapes, conformers and spins. It sought the path from random guesses with the bonds half made, and by drawing the free molecules together, and followed each saddle down on both sides. Isomers of one complex are taken to interconvert freely.", "structures": "The lowest few forms of each molecule and the lowest path's saddles were relaxed in ωB97X-D3(BJ), in def2-TZVP with def2-SVP on C and H. So were that path's intermediates, and the reactants' complex and the deepest one where the potential binds them by over 34 kJ/mol, in one whole spin. That functional also gave the harmonic vibrations (by finite differences), the dipoles, the Mayer bond orders and the Hirshfeld charges, whose free atoms are spherical, spin-restricted Hartree–Fock ones. A structure that is marked as repeated is ωB97X-V's instead, as are its vibrations.", "energies": "Single points on those structures in def2-TZVPD, with no counterpoise correction. ωB97M-V is the main method, and each molecule has the spin that is lowest in it. Open shells are unrestricted, and so is a singlet saddle, pair's complex or molecule with a partly filled d shell, where ωB97X-D3(BJ) finds that lower. Those states were tested for stability only in that functional, from which the others start. The d⁰ molecules of Cr, Ru and Os were tested too, unless a doubt says otherwise, but are taken as open shells only where all four functionals prefer that by 8 kJ/mol or more, since exact exchange favours it. Other singlet molecules are restricted and untested. r²SCAN has no exact exchange, and usually puts barriers too low. Spin–orbit coupling is left out, but for the levels of free O, OH and halogen atoms, which are from separate first-order PBE0 runs in our DFT code.", "thermal_terms": "Ideal gases at 1 bar, of rigid rotors with unscaled harmonic vibrations, each in one conformer. The entropy of modes under about 100 cm⁻¹ is damped by Grimme's formula. All the methods share these terms.", "rates": "Transition-state theory from the free reactants over each saddle, with Eckart's tunnelling. That is in series with their meeting, as hard spheres 5 Å across, and with the products' parting, by detailed balance with such a meeting (or for a single product, with its falling apart at kT/h). They're forward rates, in the limit of high pressure, with any complex in a steady state. An error of 10 kJ/mol changes one eightfold at 300 °C. The shared entropies' error can be tenfold too, and isn't in the spread."}, "known_errors": ["Against measurements on small molecules, ωB97M-V missed three of our five marks. Its reaction enthalpies are off by 7 kJ/mol on average (8%) in 27 cases with no transition metal, which passed, and by 20 (24%) in 14 with one, which missed. Its 16 rates of abstraction are off threefold on average, which passed. Its 12 other rates are off twentyfold, and their changes between like cases by 106%, which missed. The worst are its only two of transition metals: Ti(NMe2)4 with NH3 is ten million times too slow, for no known reason, and Fe(CO)4 with H2, which changes spin, 20,000 times too fast. Its 20 activation energies are off by 7 kJ/mol (42%), which missed. In that order CCSD(T), which lacks that Ti case, is off by 6%, 16%, elevenfold, eightfold and 21%. Four more cases have no calculated rate. Nearly all the rates are of silanes and germanes, and none is of Mo, W, Ru, Rh or Ir, nor of an exchange between centres, a silylation, an addition to an oxo or a transfer of O.", "In 47 random cases with a rate, most of them small, a separate search from other random starts gave one over ten times higher in 1 (2%), by 300,000 times, and over ten times lower in 2.", "DFT refines only the potential's lowest saddle for a stage, unless that fails. "], "molecules": {"Ru(PhEt)": {"repeated": "So it was repeated in ωB97X-V, which gave any structure and vibrations here. ", "spin": "triplet", "other_spins_over_it_kJ_mol": {"singlet, as one determinant that mixes spins (⟨S²⟩ is 1.01 in ωB97M-V), so the pure spin's gap can be twice this": {"ωB97M-V": 33.5, "PW6B95-D3(BJ)": 30.1, "PBE0-D3(BJ)": 32.8, "r²SCAN-D4": 36.8}}, "charges_e": ["Ru +0.20"], "dipole_D": 0.59, "symmetry_number": 1}, "HF": {"spin": "singlet", "reacting_bonds": ["F–H 0.93 Å, order 0.97"], "charges_e": ["F -0.22"], "dipole_D": 1.9, "symmetry_number": 1}, "RuH(PhEt)F": {"spin": "singlet", "reacting_bonds": ["Ru–F 1.93 Å, order 0.64", "Ru–H 1.60 Å, order 0.93"], "charges_e": ["Ru +0.38"], "dipole_D": 5.59, "symmetry_number": 1}}, "the_parted_bond_in_the_product": "F–H 2.49 Å, order 0.00", "reaction_enthalpy_at_298_K_kJ_mol": {"ωB97M-V": -162.8, "PW6B95-D3(BJ)": -163.7, "PBE0-D3(BJ)": -160.2, "r²SCAN-D4": -202.1, "range": "41.9 kJ/mol, 24% of their mean size", "signs": "agree"}, "of_which_zero_point_kJ_mol": 8.2, "reaction_entropy_at_298_K_J_mol_K": -151.5, "ωB97M-V_reaction_free_energy_at_1_bar_kJ_mol": {"100 °C": -105.8, "200 °C": -90.0, "300 °C": -74.1, "400 °C": -58.2}, "paths": [{"whole_spin": "singlet", "tries": 280, "path": "The lowest found, which DFT didn't confirm whole, so it has no rate. A lower one may exist.", "stages": [{"no_saddle_in_DFT": "The potential has one between the reactants' complex and the product. DFT converged one from it, but its descents didn't reach those minima.", "electronic_energy_of_the_potentials_saddle_over_the_free_reactants_kJ_mol": {"ωB97M-V": 39.6, "PW6B95-D3(BJ)": 35.7, "PBE0-D3(BJ)": 39.8, "r²SCAN-D4": 16.8, "range": "23.0 kJ/mol, 70% of their mean size", "signs": "agree"}}]}, {"whole_spin": "triplet", "tries": 208, "path": "The lowest found. A lower one may exist.", "stages": [{"saddle_between": "the reactants' complex and the product, by descents in DFT", "imaginary_mode_cm-1": "1042i", "enthalpy_over_the_free_reactants_at_298_K_kJ_mol": {"ωB97M-V": 31.6, "PW6B95-D3(BJ)": 29.8, "PBE0-D3(BJ)": 25.8, "r²SCAN-D4": -8.8, "range": "40.4 kJ/mol, 168% of their mean size", "signs": "differ"}, "of_which_zero_point_kJ_mol": -5.0, "entropy_at_298_K_J_mol_K": -120.1, "parting": ["F–H 1.33 Å, order 0.31"], "forming": ["Ru–F 2.15 Å, order 0.39", "Ru–H 1.62 Å, order 0.60"], "charge_on_the_first_reactants_atoms_e": 0.25, "spin_on_them": 1.84, "structure_Å": "Ru 0.00 0.00 0.00; C -1.62 1.10 -3.17; H -2.09 0.11 -3.26; H -1.92 1.52 -2.20; H -2.02 1.73 -3.97; C -0.09 1.01 -3.27; H 0.20 0.59 -4.25; H 0.34 2.02 -3.23; C 0.55 0.19 -2.18; C 0.12 -1.14 -1.89; H -0.72 -1.56 -2.45; C 0.71 -1.92 -0.86; H 0.35 -2.93 -0.65; C 1.80 -1.39 -0.12; H 2.27 -1.98 0.67; C 2.27 -0.09 -0.41; H 3.07 0.35 0.18; C 1.64 0.70 -1.41; H 1.99 1.72 -1.60; F -1.91 0.51 0.84; H -1.59 -0.28 -0.18"}]}], "rates": {"whole_spin": "triplet", "caution": "The singlet path has no rate, and may lie lower, so the real rate may be far higher than the one given.", "°C": [100, 200, 300, 400], "log10_rate_constant_cm3_per_molecule_and_s": {"ωB97M-V": [-16.9, -16.0, -15.3, -14.8], "PW6B95-D3(BJ)": [-16.6, -15.8, -15.1, -14.7], "PBE0-D3(BJ)": [-16.1, -15.3, -14.8, -14.4], "r²SCAN-D4": [-11.5, -11.7, -11.8, -11.8], "range": [5.4, 4.3, 3.5, 3.0]}, "ωB97M-V_log10_chance_per_collision": [-7.6, -6.7, -6.1, -5.7], "ωB97M-V_limited_at_300_°C_by": "a saddle", "ωB97M-V_tunnelling_factor_at_the_highest_saddle": [2.1, 1.5, 1.3, 1.2]}, "doubts": ["A single product has to lose its energy in collisions, so at a reactor's low pressure the rate can be far lower, or the product may fall apart in another way.", "The singlet path has no rate, and may lie lower, so the real rate may be far higher than the one given.", "Some of these results are doubtful; see the notes after them."], "notes_on_the_results": {"doubts": ["The rate is the triplet path's, which the products in their lowest spins can reach only by a change of spin. That crossing wasn't calculated, and can make it far slower, unless they can first form in that spin at little cost."]}, "run_times": ["search over shapes, conformers and spins, with the learned potential OrbMol-v2, 3 runs (2 to 21 atoms): 12 to 181 s each on 4 vCPUs (AMD EPYC).", "ωB97X-D3(BJ) relaxations and vibrations, and single points in four functionals, in PySCF, 2 runs (19 to 21 atoms): 1,999 to 3,535 s each on 16 vCPUs (AMD EPYC, Intel Xeon).", "ωB97X-D3(BJ) relaxations and vibrations, and single points in four functionals, in PySCF (2 atoms): 10 s on 4 vCPUs (AMD EPYC).", "search for a reaction's path, with the learned potential OrbMol-v2, 4 runs (21 atoms): 532 to 1,018 s each on 16 vCPUs (AMD EPYC, Intel Xeon).", "ωB97X-D3(BJ) saddle search and vibrations, and single points in four functionals, in PySCF, 2 runs (21 atoms): 10,247 to 26,163 s each on 8 vCPUs (AMD EPYC, Intel Xeon).", "ωB97X-V relaxations and vibrations, and single points in four functionals, in PySCF (19 atoms): 1,352 s on 32 vCPUs (AMD EPYC)."]}